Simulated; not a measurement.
{"property": "how strain changes a point defect's energies", "host": "4H-SiC", "formula": "SiC", "defect": "an interstitial F", "symbol": "F_i", "method": "Plane-wave PAW DFT, in a supercell of 160 sites with one k-point away from Γ, Gaussian smearing of 0.01 eV and no symmetry, at 0 K and without vibrations, dispersion or spin–orbit coupling. Each charge starts from its own lowest site, structure and spin, which a search of many sites, rebonded shapes and random moves had found in r²SCAN and HSE06, without strain and with an older build. HSE06 relaxed the atoms to 0.005 eV/Å without strain, and to 0.01 at each strain of the series. DD-r²SCAN and r²SCAN each moved the atoms again, without strain. Each method has its own lattice and elastic constants, and its cutoff's middle is 510 eV in HSE06, 570 eV in DD-r²SCAN and 570 eV in r²SCAN. DD-r²SCAN is a dielectric-dependent global hybrid on r²SCAN, whose 15.1% of exact exchange is the inverse of r²SCAN's optical permittivity. G₀W₀ gives only the slope of the host's gap, on r²SCAN's orbitals and lattice and among 6×6×2 k-points. Each relaxed cell was searched for lower electronic states. A strained one starts from the unstrained structure and magnetic order, so another form may come lower under strain. Dipoles come from the stress less the perfect supercell's, averaged over the defect's own symmetry. Charged formation energies have Kumagai and Oba's correction, with r²SCAN's static permittivity and its slope in the strain. Their dipoles take the band edge's own slope, in place of the program's estimated offset.", "known_error": "Against measurements, and as a share of their mean size, HSE06 missed the volumes of 12 dopants in Si, Ge, GaAs and diamond by 20% on average, the pressure shifts of 16 levels in Si, Ge, GaAs and InP by 19%, and the traceless dipoles of 6 defects in Si and diamond by 26%, with every clear sign right. Most of those levels' shifts are largely the band's own. No other host was checked, and so no oxide or nitride.", "definitions": "Strain and stress are positive in tension. The conventional cell's a lies along x and its b in the plane of x and y, and tensors are listed as xx, yy, zz, yz, xz and xy. The elastic dipole is minus the formation energy's slope in the strain, with the atoms' chemical potentials fixed. The relaxation volume is that energy's slope in the pressure, where 1 Å³ is 6.24 meV/GPa. It's the crystal's change of volume at a fixed number of sites. An atom's listed neighbours are only its nearest, and may leave out bonds that are over about a tenth longer. A charged defect's values depend on where its electrons go, and have the Fermi level tied to the valence band's top unless they name the conduction band. Where a strain splits either edge, dipoles and slopes take its mean, while the series takes the highest valence state and the lowest conduction one. Under biaxial strain the crystal is a film on the named plane with a free face, and under uniaxial stress a bar along the named direction with free sides, both by linear elasticity. Slopes are for the printed orientation under each equivalent plane or direction. The series takes at each sign the one that lowers the energy most, as if the defect could turn. Each charge is oriented and turned by itself, so the difference of two charges' printed slopes needn't be a level's. The values hold only for the printed form and its copies under the host's symmetry. Any form on an unlike site or along an unlike bond (basal instead of along c, or the reverse) wasn't strained, though it can lie close in energy and have slopes of the other sign.", "notes": [], "host_crystal": {"space_group": "P6_3mc", "a_b_c_Å": {"HSE06": [3.073, 3.073, 10.056], "DD-r²SCAN": [3.069, 3.069, 10.048], "r²SCAN": [3.078, 3.078, 10.077]}, "volume_per_atom_Å3": {"HSE06": 10.28, "DD-r²SCAN": 10.25, "r²SCAN": 10.33}, "bulk_modulus_GPa": {"HSE06": 232, "DD-r²SCAN": 235, "r²SCAN": 227}, "elastic_constants_in_HSE06_GPa": {"C11": 528, "C12": 115, "C13": 57, "C33": 577, "C44": 171, "C66": 207}, "band_gap_eV": {"HSE06": 3.15, "DD-r²SCAN": 3.51, "r²SCAN": 2.61}, "gap_under_pressure_meV_per_GPa": {"HSE06": 2.3, "DD-r²SCAN": 3.0, "r²SCAN": 2.3, "G₀W₀": 4.4}, "dipole_to_add_per_unit_charge_for_the_conduction_band_in_HSE06_eV": [-2.6, -2.6, 6.8, 0.0, 0.0, 0.0]}, "states": [{"charge": 1, "net_spin_μB": 0, "structure_in_HSE06": {"point_group_within_0.1_Å": "m", "in_words": "One F lies between the sites, with 1 C at 1.46 Å and 1 Si at 1.68 Å. One C has 1 F at 1.46 Å and 3 Si at 1.86 to 1.89 Å, and lies 0.49 Å from a site of C, which in the perfect crystal has 4 neighbours at a mean 1.88 Å. The host's other largest moves are Si by 0.69 Å.", "nearest_atoms_Å": ["C -0.02 0.18 0.71", "F 0.02 -0.18 -0.71", "Si -0.02 0.16 -2.35", "Si -0.02 2.03 0.93", "Si -1.63 -0.75 1.00", "Si 1.59 -0.75 1.02"]}, "Bader_charges_and_volumes_in_HSE06": "F -0.83 e and 8.7 Å³; C -1.59 e and 12.4 Å³; the perfect host's C -2.86 e and 16.3 Å³; the perfect host's Si +2.86 e and 4.3 Å³", "elastic_dipole_eV": {"HSE06": [7.0, 7.6, 28.9, -0.2, 0.0, 0.0], "DD-r²SCAN": [6.8, 7.4, 29.5, -0.1, 0.0, 0.0], "r²SCAN": [6.9, 7.5, 29.0, -0.2, 0.0, 0.0]}, "relaxation_volume_Å3": {"HSE06": 10.0, "DD-r²SCAN": 10.0, "r²SCAN": 10.3}, "relaxation_volume_with_the_Fermi_level_at_the_conduction_band_Å3": {"HSE06": 10.4, "DD-r²SCAN": 10.5, "r²SCAN": 10.6}, "slopes_of_the_formation_energy": {"meV_per_%_of_biaxial_strain": {"(0 0 1)": {"HSE06": -88, "DD-r²SCAN": -88, "r²SCAN": -93}}, "meV_per_%_of_strain_under_uniaxial_stress": {"[1 0 0]": {"HSE06": -32, "DD-r²SCAN": -31, "r²SCAN": -33}, "[1 1 0], [0 1 0]": {"HSE06": -37, "DD-r²SCAN": -37, "r²SCAN": -39}}}}, {"charge": -1, "net_spin_μB": 0, "structure_in_HSE06": {"point_group_within_0.1_Å": "3m", "in_words": "One F lies between the sites, with 3 Si at 1.86 Å.", "nearest_atoms_Å": ["F 0.00 0.00 0.00", "Si 1.52 0.87 -0.64", "Si -1.51 0.87 -0.64", "Si 0.00 -1.75 -0.64"]}, "Bader_charges_and_volumes_in_HSE06": "F -1.00 e and 7.4 Å³", "elastic_dipole_eV": {"HSE06": [11.2, 11.2, 15.9, 0.0, 0.0, 0.0], "DD-r²SCAN": [11.4, 11.4, 16.3, 0.0, 0.0, 0.0], "r²SCAN": [11.2, 11.2, 16.0, 0.0, 0.0, 0.0]}, "relaxation_volume_Å3": {"HSE06": 8.8, "DD-r²SCAN": 8.9, "r²SCAN": 9.0}, "relaxation_volume_with_the_Fermi_level_at_the_conduction_band_Å3": {"HSE06": 8.5, "DD-r²SCAN": 8.4, "r²SCAN": 8.7}, "slopes_of_the_formation_energy": {"meV_per_%_of_biaxial_strain": {"(0 0 1)": {"HSE06": -192, "DD-r²SCAN": -198, "r²SCAN": -195}}, "meV_per_%_of_strain_under_uniaxial_stress": {"[1 0 0], [1 1 0], [0 1 0]": {"HSE06": -76, "DD-r²SCAN": -79, "r²SCAN": -78}}}}], "levels": [{"transition": "(+1/-1)", "above_the_valence_band_eV": {"HSE06": 0.94, "DD-r²SCAN": 1.03, "r²SCAN": 0.51}, "growth_of_its_distance_from_the_valence_band_meV_per_GPa": {"HSE06": -4, "DD-r²SCAN": -3, "r²SCAN": -4}, "growth_of_its_distance_from_the_conduction_band_meV_per_GPa": {"HSE06": 6, "DD-r²SCAN": 6, "r²SCAN": 6}}], "agreement_of_the_methods": "Each of the defect's volumes and slopes has 3 methods. Of the 10 that aren't close to zero, they agree on every sign, and their range is a median 3% of the largest size. They agree on the order of the charges' volumes.", "series_in_HSE06": {"hydrostatic_pressure": {"volume_change_%": [-1.5, 0.0, 1.5], "pressure_GPa": [3.6, 0.0, -3.38], "band_gap_eV": [3.153, 3.146, 3.138], "charge_+1": {"change_in_formation_energy_meV": [221, 0, -215], "the_same_at_the_conduction_band_meV": [228, 0, -223], "mean_distance_from_F_to_its_1_nearest_C_Å": [1.458, 1.463, 1.468]}, "charge_-1": {"change_in_formation_energy_meV": [195, 0, -189], "mean_distance_from_F_to_its_3_nearest_Si_Å": [1.855, 1.862, 1.869]}, "(+1/-1)_above_the_valence_band_eV": [0.928, 0.954]}, "biaxial_strain_on_(0 0 1)": {"strain_%": [-2.0, -1.0, 0.0, 1.0, 2.0], "stress_GPa": [-13.7, -6.58, 0.0, 6.06, 11.62], "volume_change_per_unit_strain": 1.8, "band_gap_eV": [2.986, 3.073, 3.146, 3.145, 3.042], "rise_of_the_valence_top_beyond_its_mean_slope_meV": [13, 3, 0, 64, 161], "charge_+1": {"change_in_formation_energy_meV": [191, 92, 0, -26, -18], "the_same_at_the_conduction_band_meV": [31, 19, 0, -27, -122], "mean_distance_from_F_to_its_1_nearest_C_Å": [1.461, 1.462, 1.463, 1.464, 1.464]}, "charge_-1": {"change_in_formation_energy_meV": [378, 191, 0, -254, -539], "mean_distance_from_F_to_its_3_nearest_Si_Å": [1.84, 1.851, 1.862, 1.873, 1.884]}}, "uniaxial_stress_along_[1 0 0]_unless_another_is_named": {"strain_%": [-1.0, 0.0, 1.0], "stress_GPa": [-5.12, 0.0, 4.87], "volume_change_per_unit_strain": 0.71, "band_gap_eV": [3.04, 3.146, 3.069], "rise_of_the_valence_top_beyond_its_mean_slope_meV": [55, 0, 50], "charge_+1": {"direction": ["[1 0 0]", null, "[1 1 0]"], "change_in_formation_energy_meV": [85, 0, 12], "the_same_at_the_conduction_band_meV": [-21, 0, -65], "mean_distance_from_F_to_its_1_nearest_C_Å": [1.464, 1.463, 1.464]}, "charge_-1": {"change_in_formation_energy_meV": [21, 0, -125], "mean_distance_from_F_to_its_3_nearest_Si_Å": [1.858, 1.862, 1.867]}}}, "run_times": ["HSE06 relaxation and search for lower states of the perfect supercell, in the DFT code (160 atoms): 21 s on one H100.", "HSE06 relaxation and search for lower states, in the DFT code (161 atoms): 28 s on one H100.", "HSE06 relaxations and searches for lower states under strain of the perfect supercell, in the DFT code, 4 runs (160 atoms): 33 to 60 s each on one H200.", "HSE06 relaxations and searches for lower states under strain, in the DFT code, 2 runs (161 atoms): 138 to 139 s each on one H200.", "HSE06 relaxation and search for lower states, in the DFT code (161 atoms): 27 s on one H200.", "DD-r²SCAN relaxation and search for lower states of the perfect supercell, in the DFT code (160 atoms): 26 s on one H100.", "DD-r²SCAN relaxation and search for lower states, in the DFT code, 2 runs (161 atoms): 28 to 35 s each on one H200.", "r²SCAN relaxation and search for lower states of the perfect supercell, in the DFT code (160 atoms): 89 s on 8 vCPUs (AMD EPYC).", "r²SCAN relaxation and search for lower states, in the DFT code, 2 runs (161 atoms): 59 to 91 s each on 8 vCPUs (AMD EPYC)."]}